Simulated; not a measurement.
{"formula": "AgAlSiSe4", "space_group": "I-4", "property": "band gap", "method": {"name": "HSE06, without phonons or spin–orbit coupling, but for the values that name the coupling", "program": "dft", "known_error": "In our tests on 80 compounds of Cu or Ag, HSE06 missed the measured gap by 0.35 eV on average, and was usually too narrow."}, "notes": ["HSE06's band edges were sought on its k-mesh, at points where the ground state's bands lie at or near their edges, and where its own levels pointed to a narrower gap. So a place that symmetry doesn't fix is usually taken from those bands, and is only rough.", "Coordinates of k are in the reciprocal axes of the conventional cell."], "values": {"band_gap_eV": 2.94, "gap_type": "indirect", "valence_top_at": "near k = (0.04, 0.64, 0)", "conduction_bottom_at": "Γ", "least_direct_gap_eV": 3.28, "least_direct_gap_at": "Γ", "band_gap_with_spin_orbit_eV": 2.93}, "structure": {"cell": {"a": 5.766, "c": 10.184}, "sites": [["Ag", "2a", 0, 0, 0], ["Al", "2c", 0, 0.5, 0.25], ["Si", "2b", 0, 0, 0.5], ["Se", "8g", 0.2166, 0.2304, 0.6354]], "relaxed_in": "r²SCAN+rVV10", "starting_structure": "a guess, made by putting other elements into a structure that a learned potential had relaxed, and scaling its cell"}, "ground_state": {"method": "r²SCAN+rVV10", "program": "dft", "energy_above_hull_meV_per_atom": 0, "band_gap_eV": 2.37, "magnetic_order": "none"}, "notes_on_the_results": {"notes": ["The gap with spin–orbit coupling is HSE06's, less the 0.01 eV that the coupling takes from the gap in r²SCAN on this structure."]}, "run_times": {"this_property": ["HSE06 single point with band energies (7 atoms, 4×4×4 k-mesh, bands at 4 k-points): 26 s on 16 vCPUs (AMD EPYC).", "r²SCAN single point, 2 runs (7 atoms): 13 s (245 k-points) and 14 s (4×4×4 k-mesh) on 4 vCPUs (AMD EPYC).", "r²SCAN single point with band energies, 2 runs (7 atoms, 4×4×4 k-mesh): 12 s (bands at 19 k-points) and 20 s (bands at 63 k-points) on 4 vCPUs (AMD EPYC).", "r²SCAN+SOC single point with band energies (7 atoms, 4×4×4 k-mesh, with a search for the band edges over many further k-points): 15 s on 16 vCPUs (AMD EPYC).", "Together these used 15 vCPU-minutes.", "Of these, the runs added for a study of the band edges with spin–orbit coupling (methods run: r²SCAN, r²SCAN+SOC) used 7.9 vCPU-minutes.", "A calculation may also rest on runs that weren't added for it."]}}